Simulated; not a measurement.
{"formula": "Fr2KPdF6", "space_group": "I4/mmm", "property": "a calculation that gave no result", "of": {"calculation": "magnetocrystalline anisotropy", "settings": {"functional": "r2SCAN", "self-consistent": false}}, "method": {"name": "magnetocrystalline anisotropy, for the crystal as relaxed in r²SCAN", "program": "dft"}, "notes": ["The remaining notes are on the crystal's structure and ground state.", "Rough estimates, from structures that learned potentials relaxed, put some other structures of this formula higher, and DFT didn't calculate them.", "Nearly all the compounds of Fr from which the hull is built are copies of like elements' compounds, so a missing competing phase is likelier than usual.", "r²SCAN can choose the wrong magnetic order, or give one to a crystal that really has none."], "caution": "The crystal's structure or ground state is in some doubt; see the notes after the results.", "structure": {"cell": {"a": 6.434, "c": 9.513}, "sites": [["Fr", "4d", 0, 0.5, 0.25], ["K", "2a", 0, 0, 0], ["Pd", "2b", 0, 0, 0.5], ["F", "4e", 0, 0, 0.2693], ["F", "8h", 0.2835, 0.2835, 0]], "relaxed_in": "r²SCAN", "starting_structure": "a guess, made by putting other elements into another crystal's structure, with its cell estimated from like compounds, by learned potentials and a fit to DFT's volumes"}, "ground_state": {"method": "r²SCAN", "program": "dft", "energy_above_hull_meV_per_atom": 0, "magnetic_order": "antiferromagnetic"}, "notes_on_the_results": {"notes": ["The anisotropy is not settled, since second variation couldn't be solved, and self-consistent runs alone aren't made for an order of so low a symmetry. The finest k-mesh has 24 points, with a smearing of 0.05 eV.", "The remaining notes are on the crystal's structure and ground state.", "Without a U, the gap in r²SCAN of a compound with moments on an open d shell can be several times too narrow."]}, "run_times": {"this_calculation": ["r²SCAN single point with force-theorem magnetic anisotropy, stopped by an error (20 atoms, 24 k-points, spin-polarised): 53 s on 16 vCPUs (Intel Xeon).", "r²SCAN single point (20 atoms, 24 k-points, spin-polarised): 86 s on 4 vCPUs (Intel Xeon).", "pymatgen, Ewald sums of magnetic dipoles: 1 s on 4 vCPUs (AMD EPYC).", "Together these used 20 vCPU-minutes."]}}